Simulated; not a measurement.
{"formula": "CaY4Si3O13", "space_group": "P6_3", "property": "Pockels effect", "method": {"name": "r²SCAN perturbation theory for χ⁽²⁾, the Raman tensors, the Born charges and the vibrations at Γ, in a clamped cell at 0 K and at low optical frequency", "program": "The DFT code, with our own scripts for combining those by Veithen, Gonze and Ghosez's formula", "known_error": "The error of these figures isn't known, since our tests against measurement counted no such run."}, "notes": ["The remaining notes are on the crystal's structure and ground state.", "The gap in r²SCAN is typically 20 to 30% too narrow, by our tests."], "caution": "Some of these results are doubtful; see the notes after them.", "structure": {"cell": {"a": 9.346, "c": 6.79}, "sites": [["Ca", "2b", "1/3", "2/3", 0.0006], ["Y", "2b", "1/3", "2/3", 0.4972], ["Y", "6c", 0.0031, 0.7661, 0.2471], ["Si", "6c", 0.0273, 0.6288, 0.7493], ["O", "2a", 0, 0, 0.2445], ["O", "6c", 0.0893, 0.751, 0.558], ["O", "6c", 0.0914, 0.7547, 0.9364], ["O", "6c", 0.1255, 0.5261, 0.7402], ["O", "6c", 0.1705, 0.4865, 0.2561]], "relaxed_in": "r²SCAN", "starting_structure": "a guess, made by putting other elements into another crystal's structure, and relaxing or resizing it with learned potentials"}, "values": {"largest_r_pm_per_V": null, "largest_n3r_pm_per_V": null, "largest_n3r_over_the_permittivity_along_the_field_pm_per_V": null}, "ground_state": {"method": "r²SCAN", "program": "dft", "energy_above_hull_meV_per_atom": 0, "magnetic_order": "none"}, "notes_on_the_results": {"notes": ["This run failed a check, so its figures are only in these notes, as calculated, and aren't given as values. The polar vibrations' springs are so weak, above all that of the one at 35 cm⁻¹, that an error of 0.06 eV/Å² in the force constants could change the result by more than a quarter. That vibration's kinetic energy is 48% O, 36% Y and 10% Ca.", "The electrons' response keeps r²SCAN's own gap, which is about 5.5 eV on its k-mesh, though a mesh can miss the band edges. The cell is clamped, as above its acoustic resonances, so the part that a piezoelectric strain adds is left out.", "r in pm/V, with its electrons' and its ions' parts in brackets, and x along a and z along c: r₅₁ = −1.95 (−0.03, −1.93), r₁₃ = −0.36 (−0.03, −0.33), r₃₃ = +0.25 (+0.10, +0.15), r₄₁ = +0.06 (0.00, +0.06), and symmetry gives the rest.", "The largest coefficient for any polarisation of the light and direction of the field is 1.96 pm/V, for light polarised at θ = 45° from z, at any φ, and a field at θ = 88° and at the light's φ plus 2°. The clamped permittivity along that field is 18.5.", "Of that coefficient, taken as positive, the electrons give +0.03 pm/V and the ions +1.93. The ions' largest part comes from the vibration at 35 cm⁻¹ (+2.14 pm/V, with its kinetic energy 48% on O, 36% on Y and 10% on Ca). With the force constants stiffer by an assumed error of 0.06 eV/Å², the largest r would be about 1.24 pm/V. With them as much softer, it could change far more.", "The electrons' refractive index n at low frequency is 1.845 for light polarised across c and 1.837 along it. A field E changes the refractive index n by −n³rE/2.", "The product n³r reaches 12.2 pm/V, for about the same light and field as r.", "The ratio of n³r to the clamped permittivity along the field reaches 0.66 pm/V, for about the same light and field as r."]}, "run_times": {"this_property": ["r²SCAN DFPT Raman tensors and χ⁽²⁾ with their ground state (42 atoms, 12 k-points, further k-points of its own for the field's response): 2.5 min on 16 vCPUs (Intel Xeon).", "r²SCAN DFPT Γ-point phonons, permittivity and Born charges with their ground state (42 atoms, 36 k-points, further k-points of its own for the field's response): 7.5 min on 16 vCPUs (Intel Xeon).", "Together these used 2.7 vCPU-hours."]}}